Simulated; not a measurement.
{"series": "Wet etching by H₂F₃⁻, with 3 further water molecules: Si–OH, with OH or F on the centre", "what_changes": "the number of F groups on the centre", "about": "These values are gathered from the members' own records, and the series may have further members that aren't given here. A pair of members is compared in the methods that have both. The methods disagree on it if two put it in opposite orders, each by more than any stated margin, and it's otherwise too close to tell if one is within that margin. Signs are counted likewise. A percentage is null where the mean size is within the margin. Agreement between methods doesn't show that they're right.", "quantities": [{"quantity": "the free-energy barrier at 25 °C, in kJ/mol, as the largest rise from the separate reactants, their complex or an intermediate", "methods_and_checks": ["Each cluster is a free molecule, whose name gives the bond that breaks after a dash, or as atoms 1 and 2 of its SMILES, and one step's rate isn't a film's etch rate. The functionals' values are def2-TZVPD single points by PySCF 2.15.1, in SMD water unless another continuum is named, on B3LYP-D4's structures, which a learned potential proposed, and with B3LYP-D4's vibrations. Any CCSD(T) is Psi4 1.11's DLPNO, with MP2's correction to the basis limit and ωB97M-V's solvation. The separate reactants are the cluster alone, and the etchant with its waters, each at 1 mol/L but for water, which is pure. Every method's barrier is along the path whose top is the lowest found by ωB97M-V, though it may start from a minimum beside that path, and every method's highest free energy is on that same path, which needn't be the lowest by the other methods. These calculations missed their check against measurements. ωB97M-V's barriers are 13 kJ/mol (17%) off on average for molecules in water, and order 49 of 53 clearly different pairs rightly, but its differences are about as far off as the measured ones are large. Against films' etch rates it's 27 kJ/mol (30%) off for Si, Ge and their compounds, and 44 (54%) too low for metals' oxides. It orders only 24 of 35 clear pairs of films rightly, and wrongly makes nitride faster than silica in dilute HF, and Ge slower than Si in H₂O₂."], "members": [{"member": "Si(OH)₃–OH", "note": "Associative. Its record lists a doubt.", "ωB97M-V": 45.7, "PBE0-D3(BJ)": 54.4, "LC-ωPBE-D3(BJ)": 54.7, "CCSD(T)": 48.3, "ωB97M-V in C-PCM": 51.9}, {"member": "Si(OH)₂F–OH", "note": "Associative.", "ωB97M-V": 28.9, "PBE0-D3(BJ)": 38.9, "r²SCAN-D4": 35.2, "LC-ωPBE-D3(BJ)": 39.1, "CCSD(T)": 34.4, "ωB97M-V in C-PCM": 33.1}, {"member": "Si(OH)F₂–OH", "note": "Associative.", "ωB97M-V": 27.5, "PBE0-D3(BJ)": 31.2, "r²SCAN-D4": 31.0, "LC-ωPBE-D3(BJ)": 33.1, "CCSD(T)": 34.0, "ωB97M-V in C-PCM": 33.9}]}, {"quantity": "the path's highest free energy above the separate reactants at 25 °C, in kJ/mol", "methods_and_checks": ["Each cluster is a free molecule, whose name gives the bond that breaks after a dash, or as atoms 1 and 2 of its SMILES, and one step's rate isn't a film's etch rate. The functionals' values are def2-TZVPD single points by PySCF 2.15.1, in SMD water unless another continuum is named, on B3LYP-D4's structures, which a learned potential proposed, and with B3LYP-D4's vibrations. Any CCSD(T) is Psi4 1.11's DLPNO, with MP2's correction to the basis limit and ωB97M-V's solvation. The separate reactants are the cluster alone, and the etchant with its waters, each at 1 mol/L but for water, which is pure. Every method's barrier is along the path whose top is the lowest found by ωB97M-V, though it may start from a minimum beside that path, and every method's highest free energy is on that same path, which needn't be the lowest by the other methods. These calculations missed their check against measurements. ωB97M-V's barriers are 13 kJ/mol (17%) off on average for molecules in water, and order 49 of 53 clearly different pairs rightly, but its differences are about as far off as the measured ones are large. Against films' etch rates it's 27 kJ/mol (30%) off for Si, Ge and their compounds, and 44 (54%) too low for metals' oxides. It orders only 24 of 35 clear pairs of films rightly, and wrongly makes nitride faster than silica in dilute HF, and Ge slower than Si in H₂O₂."], "members": [{"member": "Si(OH)₃–OH", "ωB97M-V": 45.7, "PBE0-D3(BJ)": 54.4, "LC-ωPBE-D3(BJ)": 54.7, "CCSD(T)": 48.3, "ωB97M-V in C-PCM": 51.9}, {"member": "Si(OH)₂F–OH", "ωB97M-V": 28.9, "PBE0-D3(BJ)": 34.6, "r²SCAN-D4": 23.8, "LC-ωPBE-D3(BJ)": 39.1, "CCSD(T)": 34.4, "ωB97M-V in C-PCM": 33.1}, {"member": "Si(OH)F₂–OH", "ωB97M-V": 27.5, "PBE0-D3(BJ)": 27.8, "r²SCAN-D4": 15.3, "LC-ωPBE-D3(BJ)": 33.1, "CCSD(T)": 34.0, "ωB97M-V in C-PCM": 33.9}]}]}